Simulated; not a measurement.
{"reaction": "TaCl5 + AlI3 → TaCl4I + AlClI2", "what": "Exchange of ligands in the gas: Cl on Ta changes places with I on the Al of AlI3.", "about": "One reaction of two uncharged molecules in the gas. The first is a precursor for atomic layer or chemical vapour deposition, a fragment of one or the product of its earlier exchanges, and the other a co-reactant, etchant, by-product or radical that it may meet. Such reactions run where doses overlap, and are only analogues of those on a surface. The reaction was listed by rule, so the same pair may react faster in another way, and its molecules may never have been made. Each is taken as a monomer, though some, such as BH3 and many of Al's, dimerise. Formulas show which atoms are joined, and no multiple bonds.", "method": {"program": "PySCF 2.15.1, in Gaussian basis sets with density fitting. Elements beyond Kr have scalar-relativistic core potentials, and lighter ones no relativity.", "search": "The learned potential OrbMol-v2 searched each molecule's shapes, conformers and spins. It sought the path from random guesses with the bonds half made, and by drawing the free molecules together, and followed each saddle down on both sides. Isomers of one complex are taken to interconvert freely.", "structures": "The lowest few forms of each molecule and the lowest path's saddles were relaxed in ωB97X-D3(BJ), in def2-TZVP with def2-SVP on C and H. So were that path's intermediates, and the reactants' complex and the deepest one where the potential binds them by over 34 kJ/mol, in one whole spin. That functional also gave the harmonic vibrations (by finite differences), the dipoles, the Mayer bond orders and the Hirshfeld charges, whose free atoms are spherical, spin-restricted Hartree–Fock ones.", "energies": "Single points on those structures in def2-TZVPD, with no counterpoise correction. ωB97M-V is the main method, and each molecule has the spin that is lowest in it. Open shells are unrestricted, and so is a singlet saddle, pair's complex or molecule with a partly filled d shell, where ωB97X-D3(BJ) finds that lower. Those states were tested for stability only in that functional, from which the others start. The d⁰ molecules of Cr, Ru and Os were tested too, unless a doubt says otherwise, but are taken as open shells only where all four functionals prefer that by 8 kJ/mol or more, since exact exchange favours it. Other singlet molecules are restricted and untested. r²SCAN has no exact exchange, and usually puts barriers too low. Spin–orbit coupling is left out, but for the levels of free O, OH and halogen atoms, which are from separate first-order PBE0 runs in our DFT code.", "CCSD(T)": "On restricted Hartree–Fock orbitals with a frozen core, in def2-TZVPP, plus MP2's change on going to def2-QZVPP. It isn't extrapolated to a complete basis. Transition metals' outer s and p shells, and the d shells of Ga to Br and In to I, are correlated in these valence bases with no counterpoise correction, which overbinds their saddles and complexes (by up to 26 kJ/mol, or 39%, in a few tests in MP2).", "thermal_terms": "Ideal gases at 1 bar, of rigid rotors with unscaled harmonic vibrations, each in one conformer. The entropy of modes under about 100 cm⁻¹ is damped by Grimme's formula. All the methods share these terms.", "rates": "Transition-state theory from the free reactants over each saddle, with Eckart's tunnelling. That is in series with their meeting, as hard spheres 5 Å across, and with the products' parting, by detailed balance with such a meeting (or for a single product, with its falling apart at kT/h). They're forward rates, in the limit of high pressure, with any complex in a steady state. An error of 10 kJ/mol changes one eightfold at 300 °C. The shared entropies' error can be tenfold too, and isn't in the spread."}, "known_errors": ["Against measurements on small molecules, ωB97M-V missed three of our five marks. Its reaction enthalpies are off by 7 kJ/mol on average (8%) in 27 cases with no transition metal, which passed, and by 20 (24%) in 14 with one, which missed. Its 16 rates of abstraction are off threefold on average, which passed. Its 12 other rates are off twentyfold, and their changes between like cases by 106%, which missed. The worst are its only two of transition metals: Ti(NMe2)4 with NH3 is ten million times too slow, for no known reason, and Fe(CO)4 with H2, which changes spin, 20,000 times too fast. Its 20 activation energies are off by 7 kJ/mol (42%), which missed. In that order CCSD(T), which lacks that Ti case, is off by 6%, 16%, elevenfold, eightfold and 21%. Four more cases have no calculated rate. Nearly all the rates are of silanes and germanes, and none is of Mo, W, Ru, Rh or Ir, nor of an exchange between centres, a silylation, an addition to an oxo or a transfer of O.", "In 47 random cases with a rate, most of them small, a separate search from other random starts gave one over ten times higher in 1 (2%), by 300,000 times, and over ten times lower in 2.", "DFT refines only the potential's lowest saddle for a stage, unless that fails. "], "molecules": {"TaCl5": {"spin": "singlet", "reacting_bonds": ["Ta–Cl 2.27 Å, order 1.22"], "charges_e": ["Ta +0.61"], "dipole_D": 0.0, "symmetry_number": 6}, "AlI3": {"spin": "singlet", "reacting_bonds": ["Al–I 2.43 Å, order 1.29"], "charges_e": ["Al +0.35"], "dipole_D": 0.01, "symmetry_number": 6}, "TaCl4I": {"spin": "singlet", "reacting_bonds": ["Ta–I 2.61 Å, order 1.27"], "charges_e": ["Ta +0.54"], "dipole_D": 0.58, "symmetry_number": 2}, "AlClI2": {"spin": "singlet", "reacting_bonds": ["Al–Cl 2.07 Å, order 1.26"], "charges_e": ["Al +0.41"], "dipole_D": 0.55, "symmetry_number": 2}}, "reaction_enthalpy_at_298_K_kJ_mol": {"ωB97M-V": 5.1, "PW6B95-D3(BJ)": 2.4, "PBE0-D3(BJ)": 4.7, "r²SCAN-D4": 4.5, "CCSD(T)": 0.0, "range": "5.1 kJ/mol, of values near zero", "signs": "too near zero to tell"}, "of_which_zero_point_kJ_mol": -0.1, "reaction_entropy_at_298_K_J_mol_K": 19.3, "ωB97M-V_reaction_free_energy_at_1_bar_kJ_mol": {"100 °C": -2.2, "200 °C": -4.2, "300 °C": -6.2, "400 °C": -8.2}, "paths": [{"whole_spin": "singlet", "tries": 64, "path": "The lowest found. A lower one may exist.", "stages": [{"no_barrier": "On the potential the free reactants can fall together into an intermediate with both the old and the new bonds with no barrier. ωB97X-D3(BJ) single points at 22 places on that approach, from +1 to -136 kJ/mol over those molecules in their lowest spins, show none over 4 kJ/mol, though one between two of them wouldn't show, and that functional and basis tend to bind more than ωB97M-V does."}, {"no_barrier": "On the potential the free products can fall together into an intermediate with both the old and the new bonds with no barrier. ωB97X-D3(BJ) single points at 22 places on that approach, from +9 to -130 kJ/mol over those molecules in their lowest spins, show none over 4 kJ/mol, though one between two of them wouldn't show, and that functional and basis tend to bind more than ωB97M-V does."}], "lowest_complexes_found": [{"what": "an intermediate with both the old and the new bonds", "enthalpy_over_the_free_reactants_at_298_K_kJ_mol": {"ωB97M-V": -86.3, "PW6B95-D3(BJ)": -93.5, "PBE0-D3(BJ)": -88.5, "r²SCAN-D4": -73.2, "range": "20.3 kJ/mol, 24% of their mean size", "signs": "agree"}, "entropy_at_298_K_J_mol_K": -168.8, "parting": ["Ta–Cl 2.57 Å, order 0.53", "Al–I 2.58 Å, order 0.73"], "forming": ["Ta–I 2.87 Å, order 0.67", "Al–Cl 2.24 Å, order 0.74"], "charge_on_the_first_reactants_atoms_e": 0.05}, {"what": "the products' complex", "enthalpy_over_the_free_reactants_at_298_K_kJ_mol": {"ωB97M-V": -86.5, "PW6B95-D3(BJ)": -96.7, "PBE0-D3(BJ)": -89.3, "r²SCAN-D4": -77.5, "range": "19.2 kJ/mol, 22% of their mean size", "signs": "agree"}, "entropy_at_298_K_J_mol_K": -177.4, "parting": ["Ta–Cl 2.57 Å, order 0.54", "Al–I 4.06 Å, order 0.00"], "forming": ["Ta–I 2.64 Å, order 1.34", "Al–Cl 2.23 Å, order 0.73"], "other_bonds_between_the_two": ["Cl–Al 2.23 Å, order 0.73"], "charge_on_the_first_reactants_atoms_e": 0.1}]}], "rates": {"no_saddle": "The methods enter only by the reaction's free energy, so their agreement says nothing of the rate's error.", "°C": [100, 200, 300, 400], "log10_rate_constant_cm3_per_molecule_and_s": {"ωB97M-V": [-10.0, -9.9, -9.8, -9.8], "PW6B95-D3(BJ)": [-9.9, -9.8, -9.8, -9.7], "PBE0-D3(BJ)": [-10.0, -9.9, -9.8, -9.8], "r²SCAN-D4": [-9.9, -9.9, -9.8, -9.7], "CCSD(T)": [-9.8, -9.8, -9.7, -9.7], "range": [0.2, 0.1, 0.1, 0.1]}, "ωB97M-V_log10_chance_per_collision": [-0.2, -0.1, -0.1, -0.1], "ωB97M-V_limited_at_300_°C_by": "the reactants' meeting, so this is only a ceiling, and the need to line up can make the real rate far lower"}, "run_times": ["search over shapes, conformers and spins, with the learned potential OrbMol-v2, 4 runs (4 to 6 atoms): 13 to 20 s each on 4 vCPUs (AMD EPYC).", "ωB97X-D3(BJ) relaxations and vibrations, and single points in four functionals, in PySCF, 4 runs (4 to 6 atoms): 91 to 661 s each on 8 vCPUs (AMD EPYC).", "search for a reaction's path, with the learned potential OrbMol-v2 (10 atoms): 191 s on 16 vCPUs (AMD EPYC).", "ωB97X-D3(BJ) single points along a path, in PySCF, 2 runs (10 atoms): 667 to 841 s each on 16 vCPUs (AMD EPYC).", "ωB97X-D3(BJ) relaxation of a complex, its vibrations, and single points in four functionals, in PySCF, 3 runs (10 atoms): 2,207 to 3,208 s each on 16 vCPUs (AMD EPYC, Intel Xeon).", "CCSD(T) in a triple-zeta basis, and MP2 in that and a quadruple-zeta one, in PySCF, 2 runs (6 atoms): 460 to 1,072 s each on 16 vCPUs (AMD EPYC).", "CCSD(T) in a triple-zeta basis, and MP2 in that and a quadruple-zeta one, in PySCF, 2 runs (4 atoms): 207 to 289 s each on 8 vCPUs (AMD EPYC)."]}